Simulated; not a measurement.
{"material": "P6₃/mmc Ti(0001) on Pbcn CaNb₂O₆(100)", "family": "metals on semiconductors and insulators", "design": {"substrate": "CaNb2O6", "film": "Ti", "fit": 1}, "method": "Our DFT code. r²SCAN+rVV10 with PAW at 480 eV and a dipole correction, on two stoichiometric slabs that meet at one interface, in vacuum. A metal's slab is about 12 Å thick, and another's about 18 to 22 Å, or less in the densest crystals. The learned potential PET-MAD, with D3, thins the strained film, relaxes each slab's far face, and searches the placings of a few stored endings. It moves a magnetic metal, and some other magnets, only as a whole, and those thin as a usual metal does. For up to three pairs of endings, DFT then relaxes up to 6 Å on each side of the interface, with the rest of the film rigid, and the same atoms of each slab alone. The values are those of the pair with the highest work of separation less the cost of its two cuts, which is the potential's less what the bare slabs gain in DFT. Band edges are the unstrained bulk crystals' in HSE06, plus spin–orbit shifts from r²SCAN in VASP where an element is as heavy as Cu (in a magnet, only with Se, Br, Te or I). They are lined up by the atoms' potentials in each slab's middle, and followed to the interface along any field there. Where a metal's carriers enter r²SCAN's own bands, they are read just behind the relaxed atoms. The crystals were relaxed once beforehand in VASP's r²SCAN+rVV10, and PET-MAD ranked their faces.", "check_against_measurements": {"summary": "The barriers were compared with published measurements on 249 pairs, whatever face was measured and with a pair's two barriers related by its measured gap, and were 0.45 eV off for electrons and 0.53 for holes (root mean square), with the largest misses on wide gaps. Their differences between two substrates under one metal beat predicting none, though for electrons only narrowly without the gaps of over 5 eV, but those between two metals on one substrate didn't: they were 0.44 eV off against 0.38, though 70% of those measured at 0.2 eV or more had the right sign. The works were compared with those of 62 pairs, mostly from liquid drops on ceramics or glass and then raised by 28% (the median by which the solid metals' calculated surface energies exceed their liquids' measured surface tensions), and were 0.76 J/m² too high on average, most of all on nitrides, SiC and diamond, and their differences were worse than predicting none (1.04 against 0.54 J/m²). The dipole is unchecked. Where two metals' barriers were calculated to differ by 0.65 eV or more, the measured difference was typically a third of that, so a ranking of metals is the calculation's, and may not hold in real contacts. The 25 electron barriers that were calculated at 0.6 eV or less, with 1.5 eV or more for holes, were 0.5 eV too low on average. About a fifth of the library was added after this comparison: most of its magnets, ordered alloys and semimetals, every crystal of over 24 atoms, and those with Pr, Nd or a noble gas. Eleven electron barriers with those metals, seven of them Cr's, were then 0.77 eV off, or 0.43 without Cr on BN, which was 2.2 eV too low. Three more were stopped unfinished.", "properties": {"electron barrier": {"bar": "missed, with an error in a change of substrate of 0.63 eV, against a bar of 0.40 and 1.31 for predicting no change", "least_change_taken_as_resolved": "0.65 eV"}, "hole barrier": {"bar": "missed, with an error in a change of substrate of 0.80 eV, against a bar of 0.40 and 1.71 for predicting no change", "least_change_taken_as_resolved": "0.8 eV"}}, "failed": {"a barrier's change between two metals on one substrate": "an error of 0.44 eV, against a bar of 0.40 and 0.38 for predicting no change", "work of separation": "an error in a change of 1.04 J/m², against a bar of 0.45 and 0.54 for predicting no change"}}, "known_limit": "Against measurements of liquid metals on crystals with a gap, this method's works of separation did worse than predicting no change. They are those of ideal, clean faces, and can be many times the measured ones, above all on diamond, SiC and nitrides.", "no_result": "In the learned potential PET-MAD the two crystals' atoms mix at once, so the search found no abrupt interface.", "run_times": ["r²SCAN+rVV10 potentials and edges of a bulk crystal in our DFT code (36 atoms): 12 s on 16 vCPUs (AMD EPYC).", "HSE06 band edges of a bulk crystal in our DFT code (36 atoms): 21 s on 60 vCPUs (AMD EPYC)."]}